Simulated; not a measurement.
{"material": "amorphous Ge₁₈Si₁₆Te₄₆.₉Se₁₉.₁", "family": "chalcogenide glasses", "design": {"Ge": 18, "As": 0, "Sb": 0, "Si": 16, "Ga": 0, "chalcogens": {"Te": 71, "Se": 29}}, "nominal_atomic_percent": {"Ge": 18, "Si": 16, "Te": 46.86, "Se": 19.14}, "method": "One small cell of this glass, which a learned potential quenched from the melt. r²SCAN-D3 in the DFT code relaxed the atoms without spin, in a cell whose volume the potential had set, and HSE06 was run on the result. A gap lies between a cell's highest filled and lowest empty levels at Γ. The gap without tail states leaves about four orbitals per hundred atoms out of each band. The formation energy is from the elements' crystals, with no correction. The quench is many orders of magnitude faster than any real melt's, and the glass has no hydrogen or pores, so a deposited film may be denser or lighter. This composition may crystallise or unmix when it is really melted. In tests r²SCAN-D3 lowered the potential's resting cells by 20 to 75 meV/atom, so the potential's structures are approximate.", "check_against_measurements": "None of these values has been checked against measurements.", "atoms_in_the_cell": {"Ge": 14, "Se": 15, "Si": 12, "Te": 37}, "shows_crystalline_order": false, "formation_energy_ev_per_atom": -0.055, "r2scan_gap_ev": 0.365, "r2scan_gap_without_tail_states_ev": 1.176, "hse06_gap_ev": 0.522, "hse06_gap_without_tail_states_ev": 1.53, "relaxation": {"converged": true, "steps": 25, "energy_change_ev": -1.817, "largest_force_left_ev_per_angstrom": 0.025}, "structure_from_the_learned_potential": {"cubic_cell_side_angstrom": 13.904, "positions_angstrom": {"Ge": [[1.013, 2.074, 4.657], [13.631, 5.883, 13.821], [0.152, 6.823, 3.85], [12.788, 9.96, 11.927], [7.23, 6.644, 2.688], [3.614, 10.622, 0.072], [12.682, 11.487, 0.214], [2.62, 9.007, 6.334], [1.202, 8.859, 2.725], [8.856, 13.161, 0.0], [4.166, 0.46, 7.318], [12.26, 3.592, 2.632], [13.355, 5.922, 6.25], [12.718, 6.116, 9.974]], "Se": [[7.907, 6.865, 11.987], [12.341, 6.118, 2.241], [8.864, 4.89, 2.516], [7.14, 3.24, 13.563], [10.167, 1.081, 0.877], [6.032, 6.323, 4.755], [5.709, 4.594, 9.603], [10.286, 0.038, 8.347], [5.448, 6.532, 1.052], [13.492, 10.762, 2.629], [11.582, 6.472, 7.873], [0.682, 13.583, 4.696], [5.242, 3.214, 2.645], [11.665, 0.12, 11.578], [1.08, 6.844, 9.707]], "Si": [[1.184, 10.981, 8.534], [7.437, 3.213, 1.931], [6.502, 6.677, 10.166], [7.733, 6.471, 6.278], [6.112, 7.753, 13.124], [1.357, 5.677, 7.779], [11.948, 12.915, 9.579], [7.485, 3.394, 8.815], [9.742, 0.783, 10.456], [8.493, 1.192, 2.432], [4.985, 3.026, 0.362], [0.899, 12.701, 2.592]], "Te": [[3.489, 6.618, 6.884], [4.102, 0.78, 13.489], [6.906, 13.259, 1.754], [9.745, 7.728, 5.269], [6.593, 1.054, 8.56], [11.38, 10.481, 9.74], [3.326, 4.541, 13.086], [2.859, 12.042, 11.922], [1.394, 9.869, 10.872], [4.467, 7.774, 11.202], [12.141, 3.726, 13.174], [8.536, 4.103, 6.634], [2.24, 5.332, 3.288], [0.364, 13.366, 8.655], [1.995, 8.534, 0.251], [13.742, 0.01, 0.694], [3.453, 9.48, 3.922], [10.092, 10.905, 0.286], [5.34, 13.497, 5.066], [3.36, 12.319, 2.133], [8.526, 8.839, 3.043], [9.32, 0.952, 4.807], [3.3, 2.775, 5.981], [6.252, 10.124, 0.066], [0.092, 9.502, 6.779], [6.938, 11.56, 6.118], [7.288, 8.069, 8.211], [9.398, 3.296, 10.506], [11.879, 7.396, 12.224], [12.697, 3.41, 5.497], [3.63, 10.901, 7.855], [9.325, 12.101, 4.81], [7.791, 13.526, 11.538], [13.25, 3.59, 10.62], [1.724, 3.245, 8.32], [1.122, 3.011, 2.137], [2.304, 2.234, 11.942]]}}, "structure_relaxed_by_dft": {"cubic_cell_side_angstrom": 13.904, "positions_angstrom": {"Ge": [[1.183, 2.123, 4.811], [13.605, 5.765, 0.299], [13.728, 6.887, 4.174], [12.727, 9.842, 11.907], [7.348, 6.859, 2.713], [3.305, 10.791, 0.094], [12.637, 11.925, 13.899], [2.539, 8.901, 6.372], [0.727, 8.821, 2.496], [8.806, 12.954, 13.667], [4.181, 0.549, 7.051], [12.473, 3.288, 2.453], [13.496, 5.51, 6.516], [12.866, 5.803, 10.193]], "Se": [[7.962, 7.382, 12.113], [12.242, 5.861, 2.469], [8.726, 4.866, 2.746], [7.134, 3.548, 13.406], [10.113, 0.941, 0.427], [6.057, 6.891, 4.733], [5.897, 4.647, 9.975], [10.141, 13.634, 8.223], [5.486, 6.892, 1.157], [13.454, 11.122, 2.387], [11.695, 5.95, 8.108], [0.884, 13.623, 4.77], [5.265, 3.187, 2.471], [11.616, 13.904, 11.399], [1.086, 6.787, 9.929]], "Si": [[1.163, 11.023, 8.397], [7.45, 3.299, 1.753], [6.598, 6.792, 10.326], [7.75, 6.505, 6.248], [6.023, 8.058, 13.141], [1.547, 5.592, 8.049], [11.824, 12.696, 9.448], [7.413, 3.328, 8.857], [9.655, 0.592, 10.302], [8.568, 1.269, 2.093], [5.043, 2.999, 0.206], [0.992, 12.952, 2.566]], "Te": [[3.681, 6.716, 7.367], [4.5, 0.659, 13.322], [6.929, 13.333, 1.569], [9.916, 7.484, 5.3], [6.115, 1.184, 8.882], [11.329, 10.265, 9.66], [3.108, 4.352, 13.158], [1.929, 12.239, 12.229], [1.395, 9.943, 10.751], [4.422, 7.655, 11.249], [12.032, 3.718, 13.653], [7.911, 3.989, 6.466], [2.218, 5.822, 3.508], [0.191, 13.32, 8.505], [2.078, 8.498, 0.141], [13.875, 0.557, 0.914], [3.068, 8.857, 3.829], [10.064, 10.74, 0.174], [5.51, 0.033, 4.79], [3.391, 12.204, 2.3], [9.103, 8.78, 2.955], [9.574, 1.078, 4.419], [3.41, 2.952, 5.997], [5.939, 10.544, 13.581], [0.014, 9.328, 6.92], [6.98, 11.841, 5.756], [7.755, 7.896, 8.367], [9.53, 3.099, 10.261], [11.937, 7.224, 12.238], [12.949, 2.926, 6.035], [3.487, 11.138, 7.446], [9.415, 12.265, 4.455], [7.709, 13.266, 11.315], [13.514, 3.307, 10.721], [1.879, 3.167, 8.778], [1.382, 3.214, 2.421], [2.425, 1.97, 11.949]]}}, "run_times": ["a learned potential's quench at 0.5 K/ps in LAMMPS, 4 melts to a run, 4 runs (399 to 401 atoms): 6,226 to 6,344 s each on 4 vCPUs (AMD EPYC).", "a learned potential's quench of 6 small cells in LAMMPS (79 atoms): 314 s on 4 vCPUs (AMD EPYC).", "r²SCAN-D3 relaxation, 6 runs (78 to 82 atoms): 174 to 455 s each on 16 vCPUs (AMD EPYC).", "r²SCAN-D3 single point, 6 runs (78 to 82 atoms): 12 to 15 s each on 16 vCPUs (AMD EPYC).", "HSE06 single point, 6 runs (78 to 82 atoms): 39 to 104 s each on 16 vCPUs (AMD EPYC, Intel Xeon)."]}